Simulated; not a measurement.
{"material": "Cmc2₁ Bi₂SiO₅(100) on P31c Si₃N₄(10-10)", "family": "junctions of semiconductors and insulators", "design": {"substrate": "Si3N4 P31c", "film": "Bi2SiO5", "fit": 1}, "method": "One abrupt interface between two stoichiometric slabs in vacuum, at 0 K, with the film strained to the substrate. Indices are on the axes of each space group's standard setting. Each crystal was relaxed beforehand in r²SCAN+rVV10 in VASP. The learned potential PET-MAD ranked its faces and endings, and with D3 chose the arrangement, and but for magnetic metals and some other magnets set the film's thinning and inner displacements and each slab's far face, which DFT holds as they are. r²SCAN+rVV10 in our DFT code (PAW, 480 eV, dipole correction) relaxed up to 6 Å on each side of the interface, and the same atoms of each slab alone, for up to three pairs of endings. The values are those of the pair with the highest work of separation less the cost of its two cuts, which is the potential's less what the bare slabs gain in DFT. Band edges are those of the unstrained bulk crystals in HSE06, plus any spin–orbit shift, lined up by the atoms' potentials in each slab's middle, and followed to the interface along any field there. The spin–orbit shifts of Bi₂SiO₅ are HSE06's own, on that build. They're how far the whole zone's edges move, against the mean potential, when the coupling is turned on.", "check_against_measurements": {"summary": "The valence offsets were compared with published measurements on 103 pairs, whatever face was measured, and the conduction offsets on 40, many of them derived from measured gaps. They were 0.91 and 0.93 eV off (root mean square). Half of the valence offsets were within 0.38 eV, but 19 missed by over 1 eV, and the worst by 3.9 eV. Sorted afterwards, those with a face that is said to be made neutral by a partly filled plane, or with a warning of a field, did no better than predicting no change, and those with a gap of over 6 eV were about 1.2 eV off. The work and the dipole are unchecked. About a fifth of the library was added after this comparison: most of its magnets, ordered alloys and semimetals, every crystal of over 24 atoms, and those with Pr, Nd or a noble gas.", "properties": {"valence offset": {"bar": "missed, with a mean error in a change of 0.92 eV, against a bar of 0.35 and 1.76 for predicting no change", "least_change_taken_as_resolved": "0.95 eV"}, "conduction offset": {"bar": "missed, with a mean error in a change of 0.70 eV, against a bar of 0.35 and 1.42 for predicting no change", "least_change_taken_as_resolved": "0.95 eV"}}}, "known_limit": "Our DFT code often warns that a k-mesh, which is shifted off Γ, lacks the crystal's symmetry. For 107 bulk crystals with that warning, the HSE06 gaps were within 0.1 eV of VASP's. Its effect on the slabs is untested.", "warnings": ["Only those faces of Si₃N₄ that have small cells were tried, so it may have one of lower energy.", "Nothing tests how far the two crystals would react in time, or whether this interface could be grown. Other faces, endings or oxygen contents can give very different values."], "caution": "Some of these results are doubtful; see the notes after them.", "substrate": {"formula": "Si3N4", "space_group": "P31c", "lattice_lengths_A": [7.744, 7.744, 5.614], "face": "(10-10)", "cells_in_the_ending": 1, "outer_planes_before_relaxing": "N₂, Si₂N at 0.5 Å, Si at 1.1 Å, Si at 1.7 Å (the cut goes through a plane of N₄, and leaves it partly filled, with N₂)", "on_the_relaxed_bare_face": "each element's outermost atom lies at a depth of 0.0 Å for N and 0.7 Å for Si", "hse06_gap_eV": 6.14, "r2scan_rvv10_gap_without_spin_orbit_coupling_eV": 5.31, "spin_orbit_coupling_included": false, "bare_ionisation_energy_eV": 8.44, "bare_electron_affinity_eV": 2.29}, "film": {"formula": "Bi2SiO5", "space_group": "Cmc2_1", "lattice_lengths_A": [15.134, 5.467, 5.31], "face": "(100)", "cells_in_the_ending": 1, "outer_planes_before_relaxing": "O₂, Bi₂ at 1.3 Å, O₂ at 2.4 Å (the cut goes through a plane of O₄, and leaves it partly filled, with O₂)", "on_the_relaxed_bare_face": "each element's outermost atom lies at a depth of 0.0 Å for O, 0.4 Å for Bi and 3.8 Å for Si", "note": "The lattice lengths are the unstrained crystal's, and the bare levels the strained film's.", "hse06_gap_eV": 3.65, "r2scan_rvv10_gap_without_spin_orbit_coupling_eV": 3.26, "spin_orbit_coupling_included": true, "bare_ionisation_energy_eV": 7.74, "bare_electron_affinity_eV": 4.09}, "fit": "3 cells of Bi₂SiO₅(100) on 2 of Si₃N₄(10-10), with [010] along [0001], in 86.9 Å² and 312 atoms; the film is strained by +2.7% and −2.8% in the plane and −0.3% along its normal", "values": {"valence_offset_eV": -0.75, "conduction_offset_eV": -3.25, "work_of_separation_J_per_m2": 3.68, "shortest_distance_across_A": 1.62, "interface_dipole_eV": -1.45, "alignment": "staggered (type II), with the lower conduction edge in Bi₂SiO₅ and the higher valence edge in Si₃N₄"}, "standard_errors": {}, "definitions": {"valence_offset_eV": "The film's valence edge less the substrate's.", "conduction_offset_eV": "The film's conduction edge less the substrate's.", "work_of_separation_J_per_m2": "The energy to part the interface into two relaxed slabs, with the film still strained.", "shortest_distance_across_A": "The shortest distance between an atom of the substrate and one of the film.", "interface_dipole_eV": "How far joining raises the film's levels against the substrate's, from where a common vacuum level puts them."}, "search": ["the learned potential PET-MAD, with D3's dispersion, relaxed 64 placings of 2 pairs of endings, and has a work of separation of 3.70 J/m² for this one", "Si₃N₄ ends, before relaxing and in one cell of its face, in N₂, Si₂N at 0.5 Å, Si at 1.1 Å, Si at 1.7 Å (the cut goes through a plane of N₄, and leaves it partly filled, with N₂)", "Bi₂SiO₅ ends, before relaxing and in one cell of its face, in O₂, Bi₂ at 1.3 Å, O₂ at 2.4 Å (the cut goes through a plane of O₄, and leaves it partly filled, with O₂)"], "other_endings": ["in the same DFT with Si₃N₄ ending in Si, SiN at 0.7 Å, N₄ at 1.2 Å, Si at 1.7 Å (the cut goes through a plane of Si₂, and leaves it partly filled, with Si), which ranks 0.42 J/m² behind: valence offset −0.48 eV, conduction offset −2.98 eV, dipole +0.59 eV and work of separation 3.03 J/m², with a bare ionisation energy of 6.66 eV for Si₃N₄ and O–Si nearest across (its joined cell's furthest atom, of Bi, moved 2.59 Å; less sure, for states deep in a bare slab's gap, a rearranged joined cell, a rearranged bare slab and the start of a reaction or of mixing)"], "bonding": "shortest distance across 1.62 Å (O–Si, the film's atom first); contacts within 1.17 times their covalent radii and 0.7 Å of both atoms' shortest: O–Si 6.9 per nm² at 1.62–1.66 Å, Bi–N 9.2 per nm² at 2.20–2.55 Å, Bi–Si 1.2 per nm² at 2.82 Å", "structure": {"cell_A": [[5.614, 0.0, 0.0], [0.0, 15.488, 0.0], [0.0, 0.0, 57.6]], "symbols": "N N N Si Si Si Si N N N N N Si Si Si Si N N N N N Si Si Si Si N N N N N N Si Si Si Si N N N N N Si Si Si Si N N N N N Si Si Si Si N N N N N N Si Si Si Si N N N N N Si Si Si Si N N N N N Si Si Si Si N N N N N N Si Si Si Si N N N N N Si Si Si Si N N N N N Si Si Si Si N N N N N N Si Si Si Si N N N N N Si Si Si Si N N N N N Si Si Si Si N N N N N N Si Si Si Si N N N N N Si Si Si Si N N N N N Si Si Si Si N N N O O Bi Bi O O Si Si O O O O Bi Bi O O O O Bi Bi O O Si Si O O O O Bi Bi O O O O Bi Bi O O Si Si O O O O Bi Bi O O O O Bi Bi O O Si Si O O O O Bi Bi O O O O Bi Bi O O Si Si O O O O Bi Bi O O O O Bi Bi O O Si Si O O O O Bi Bi O O O O Bi Bi O O Si Si O O O O Bi Bi O O O O Bi Bi O O Si Si O O O O Bi Bi O O O O Bi Bi O O Si Si O O O O Bi Bi O O", "substrate_atoms": 168, "positions_from_the_learned_potential_A": [[2.78, 3.97, 7.88], [0.84, 6.24, 7.3], [1.52, 1.29, 7.48], [0.68, 0.01, 7.99], [1.84, 5.33, 8.18], [1.75, 2.57, 8.49], [4.16, 3.57, 9.15], [0.14, 2.8, 9.38], [3.02, 2.41, 9.69], [5.45, 0.0, 9.53], [1.54, 5.55, 9.85], [4.27, 5.07, 10.05], [5.6, 6.18, 10.31], [5.58, 1.43, 10.57], [2.8, 5.23, 10.97], [2.79, 2.24, 11.34], [1.44, 1.18, 11.55], [4.35, 1.65, 11.83], [2.49, 3.85, 11.94], [0.18, 6.54, 11.99], [2.99, 6.52, 12.09], [1.59, 7.45, 12.45], [4.45, 6.43, 13.04], [4.45, 1.63, 13.58], [2.81, 4.09, 13.61], [4.34, 4.9, 13.85], [3.02, 2.45, 14.14], [1.64, 7.74, 14.16], [4.45, 7.74, 14.16], [0.22, 2.45, 14.18], [1.53, 4.9, 14.46], [5.61, 4.09, 14.71], [1.64, 1.63, 14.73], [1.64, 6.43, 15.28], [4.45, 7.43, 15.86], [0.22, 6.5, 16.27], [3.02, 6.54, 16.29], [5.3, 3.87, 16.39], [1.53, 1.69, 16.47], [4.34, 1.16, 16.77], [5.61, 2.3, 17.04], [5.61, 5.22, 17.43], [2.81, 1.35, 17.59], [2.81, 6.17, 17.98], [1.53, 5.03, 18.25], [4.34, 5.56, 18.55], [2.49, 7.74, 18.63], [0.22, 2.66, 18.73], [3.02, 2.63, 18.75], [1.64, 3.56, 19.16], [4.45, 2.56, 19.74], [4.45, 5.5, 20.29], [2.81, 0.22, 20.31], [4.34, 1.03, 20.56], [3.02, 6.32, 20.84], [1.64, 3.87, 20.86], [4.45, 3.87, 20.86], [0.22, 6.32, 20.88], [1.53, 1.03, 21.17], [5.61, 0.22, 21.41], [1.64, 5.5, 21.44], [1.65, 2.56, 21.98], [4.46, 3.57, 22.56], [0.23, 2.64, 22.95], [3.03, 2.67, 22.99], [5.28, 0.01, 23.08], [1.55, 5.55, 23.19], [4.36, 5.03, 23.48], [0.02, 6.17, 23.77], [0.02, 1.35, 24.09], [2.84, 5.23, 24.34], [2.84, 2.29, 24.67], [1.54, 1.18, 24.93], [4.38, 1.7, 25.2], [2.58, 3.85, 25.38], [0.25, 6.5, 25.46], [3.08, 6.54, 25.45], [1.67, 7.41, 25.88], [4.49, 6.51, 26.52], [4.7, 1.64, 26.9], [2.92, 3.98, 27.06], [4.23, 5.09, 27.49], [3.46, 2.51, 27.72], [4.48, 0.04, 27.5], [2.78, 11.72, 7.88], [0.84, 13.99, 7.3], [1.52, 9.03, 7.48], [0.68, 7.75, 7.99], [1.84, 13.07, 8.18], [1.75, 10.31, 8.49], [4.16, 11.32, 9.15], [0.14, 10.54, 9.38], [3.02, 10.15, 9.69], [5.45, 7.74, 9.53], [1.54, 13.3, 9.85], [4.27, 12.81, 10.05], [5.6, 13.92, 10.31], [5.58, 9.18, 10.57], [2.8, 12.98, 10.97], [2.79, 9.98, 11.34], [1.44, 8.93, 11.55], [4.35, 9.4, 11.83], [2.49, 11.59, 11.94], [0.18, 14.29, 11.99], [2.99, 14.26, 12.09], [1.59, 15.2, 12.45], [4.45, 14.17, 13.04], [4.45, 9.37, 13.58], [2.81, 11.84, 13.61], [4.34, 12.64, 13.85], [3.02, 10.2, 14.14], [1.64, 15.49, 14.16], [4.45, 15.49, 14.16], [0.22, 10.2, 14.18], [1.53, 12.64, 14.46], [5.61, 11.84, 14.71], [1.64, 9.37, 14.73], [1.64, 14.17, 15.28], [4.45, 15.17, 15.86], [0.22, 14.24, 16.27], [3.02, 14.28, 16.29], [5.3, 11.62, 16.39], [1.53, 9.43, 16.47], [4.34, 8.9, 16.77], [5.61, 10.05, 17.04], [5.61, 12.97, 17.43], [2.81, 9.09, 17.59], [2.81, 13.92, 17.98], [1.53, 12.77, 18.25], [4.34, 13.3, 18.55], [2.49, 15.49, 18.63], [0.22, 10.41, 18.73], [3.02, 10.37, 18.75], [1.64, 11.3, 19.16], [4.45, 10.3, 19.74], [4.45, 13.24, 20.29], [2.81, 7.97, 20.31], [4.34, 8.77, 20.56], [3.02, 14.07, 20.84], [1.64, 11.62, 20.86], [4.45, 11.62, 20.86], [0.22, 14.07, 20.88], [1.53, 8.77, 21.17], [5.61, 7.97, 21.41], [1.64, 13.24, 21.44], [1.63, 10.3, 21.98], [4.44, 11.3, 22.56], [0.2, 10.37, 22.98], [3.0, 10.41, 22.99], [5.29, 7.74, 23.11], [1.5, 13.29, 23.15], [4.32, 12.78, 23.45], [5.59, 13.92, 23.72], [5.58, 9.1, 24.16], [2.79, 12.98, 24.25], [2.76, 10.06, 24.68], [1.5, 8.9, 24.98], [4.28, 9.49, 25.25], [2.46, 11.66, 25.31], [0.19, 14.32, 25.38], [2.98, 14.32, 25.31], [1.61, 15.19, 25.83], [4.35, 14.29, 26.33], [4.37, 9.47, 26.99], [2.88, 11.89, 26.95], [4.33, 12.83, 27.21], [3.05, 10.34, 27.65], [4.5, 7.84, 27.6], [1.41, 10.3, 50.3], [2.55, 12.88, 50.3], [0.96, 8.53, 49.34], [3.0, 11.11, 49.33], [1.33, 11.69, 47.88], [2.61, 9.11, 47.87], [3.78, 8.85, 46.79], [0.17, 11.43, 46.8], [4.58, 12.57, 47.04], [4.99, 9.99, 47.03], [3.23, 8.92, 45.28], [0.72, 11.51, 45.28], [3.24, 11.25, 44.27], [0.77, 8.66, 44.28], [2.05, 12.63, 42.97], [1.94, 10.05, 42.98], [4.75, 10.05, 43.0], [4.86, 12.63, 43.0], [3.58, 8.66, 41.69], [0.44, 11.25, 41.71], [3.82, 11.58, 40.6], [0.17, 8.99, 40.6], [0.98, 8.88, 39.22], [3.0, 11.46, 39.21], [1.83, 12.63, 39.22], [2.17, 10.04, 39.22], [0.17, 8.99, 37.83], [3.81, 11.58, 37.83], [0.44, 11.25, 36.72], [3.58, 8.66, 36.73], [4.86, 12.63, 35.43], [4.75, 10.05, 35.43], [1.94, 10.05, 35.45], [2.05, 12.63, 35.46], [0.77, 8.66, 34.14], [3.24, 11.25, 34.16], [1.12, 11.52, 32.96], [3.03, 8.9, 33.18], [3.75, 8.82, 31.75], [0.14, 11.38, 31.71], [4.64, 12.58, 31.82], [4.95, 9.95, 31.77], [2.83, 9.11, 30.46], [0.76, 11.45, 30.22], [2.88, 11.27, 29.69], [0.56, 8.6, 28.9], [1.78, 12.51, 28.0], [0.13, 10.13, 27.55], [1.41, 15.47, 50.3], [2.55, 2.56, 50.3], [0.96, 13.7, 49.34], [3.0, 0.79, 49.33], [1.33, 1.37, 47.88], [2.61, 14.28, 47.87], [3.78, 14.01, 46.79], [0.17, 1.11, 46.8], [4.58, 2.25, 47.04], [4.99, 15.16, 47.03], [3.23, 14.08, 45.28], [0.72, 1.19, 45.28], [3.24, 0.92, 44.27], [0.77, 13.82, 44.28], [2.05, 2.31, 42.97], [1.94, 15.22, 42.98], [4.75, 15.22, 43.0], [4.86, 2.31, 43.0], [3.58, 13.82, 41.69], [0.44, 0.92, 41.71], [3.82, 1.26, 40.6], [0.17, 14.15, 40.6], [0.98, 14.04, 39.22], [3.0, 1.13, 39.21], [1.83, 2.3, 39.22], [2.17, 15.2, 39.22], [0.17, 14.15, 37.83], [3.81, 1.26, 37.83], [0.44, 0.92, 36.72], [3.58, 13.82, 36.73], [4.86, 2.31, 35.43], [4.75, 15.22, 35.43], [1.94, 15.22, 35.45], [2.05, 2.31, 35.46], [0.77, 13.82, 34.14], [3.24, 0.92, 34.16], [0.98, 1.4, 32.85], [2.93, 14.2, 32.99], [3.82, 14.03, 31.66], [0.07, 1.19, 31.54], [4.4, 2.26, 31.58], [4.98, 15.19, 31.68], [3.12, 13.99, 30.21], [0.71, 1.34, 30.07], [2.74, 0.75, 29.02], [0.1, 13.66, 28.71], [0.46, 2.4, 27.29], [1.6, 15.25, 27.48], [1.41, 5.14, 50.3], [2.55, 7.72, 50.3], [0.96, 3.37, 49.34], [3.0, 5.95, 49.33], [1.33, 6.53, 47.88], [2.61, 3.95, 47.87], [3.78, 3.69, 46.79], [0.17, 6.27, 46.8], [4.58, 7.41, 47.04], [4.99, 4.83, 47.03], [3.23, 3.76, 45.28], [0.72, 6.35, 45.28], [3.24, 6.09, 44.27], [0.77, 3.5, 44.28], [2.05, 7.47, 42.97], [1.94, 4.89, 42.98], [4.75, 4.89, 43.0], [4.86, 7.47, 43.0], [3.58, 3.49, 41.69], [0.44, 6.09, 41.71], [3.82, 6.42, 40.6], [0.17, 3.83, 40.6], [0.98, 3.72, 39.22], [3.0, 6.29, 39.21], [1.83, 7.46, 39.22], [2.17, 4.88, 39.22], [0.17, 3.83, 37.83], [3.81, 6.42, 37.83], [0.44, 6.09, 36.72], [3.58, 3.5, 36.73], [4.86, 7.47, 35.43], [4.75, 4.89, 35.43], [1.94, 4.89, 35.45], [2.05, 7.47, 35.46], [0.77, 3.49, 34.14], [3.24, 6.09, 34.16], [1.11, 6.61, 32.8], [2.92, 3.86, 33.07], [3.78, 3.77, 31.71], [0.13, 6.26, 31.6], [4.49, 7.36, 31.55], [5.06, 4.8, 31.93], [3.07, 4.2, 30.34], [0.69, 6.2, 30.08], [2.87, 6.13, 29.24], [5.57, 3.75, 28.82], [1.74, 7.52, 27.51], [1.73, 4.72, 27.95]], "relaxed_positions_A": [[2.78, 3.97, 7.88], [0.84, 6.24, 7.3], [1.52, 1.29, 7.48], [0.68, 0.01, 7.99], [1.84, 5.33, 8.18], [1.75, 2.57, 8.49], [4.16, 3.57, 9.15], [0.14, 2.8, 9.38], [3.02, 2.41, 9.69], [5.45, 0.0, 9.53], [1.54, 5.55, 9.85], [4.27, 5.07, 10.05], [5.6, 6.18, 10.31], [5.58, 1.43, 10.57], [2.8, 5.23, 10.97], [2.79, 2.24, 11.34], [1.44, 1.18, 11.55], [4.35, 1.65, 11.83], [2.49, 3.85, 11.94], [0.18, 6.54, 11.99], [2.99, 6.52, 12.09], [1.59, 7.45, 12.45], [4.45, 6.43, 13.04], [4.45, 1.63, 13.58], [2.81, 4.09, 13.61], [4.34, 4.9, 13.85], [3.02, 2.45, 14.14], [1.64, 7.74, 14.16], [4.45, 7.74, 14.16], [0.22, 2.45, 14.18], [1.53, 4.9, 14.46], [5.61, 4.09, 14.71], [1.64, 1.63, 14.73], [1.64, 6.43, 15.28], [4.45, 7.43, 15.86], [0.22, 6.5, 16.27], [3.02, 6.54, 16.29], [5.3, 3.87, 16.39], [1.53, 1.69, 16.47], [4.34, 1.16, 16.77], [5.61, 2.3, 17.04], [5.61, 5.22, 17.43], [2.81, 1.35, 17.59], [2.81, 6.17, 17.98], [1.53, 5.03, 18.25], [4.34, 5.56, 18.55], [2.49, 7.74, 18.63], [0.22, 2.66, 18.73], [3.02, 2.63, 18.75], [1.64, 3.56, 19.16], [4.45, 2.56, 19.74], [4.45, 5.5, 20.29], [2.81, 0.22, 20.31], [4.34, 1.03, 20.56], [3.02, 6.32, 20.84], [1.64, 3.87, 20.86], [4.45, 3.87, 20.86], [0.22, 6.32, 20.88], [1.53, 1.03, 21.17], [5.61, 0.22, 21.41], [1.64, 5.5, 21.44], [1.65, 2.56, 21.98], [4.46, 3.57, 22.56], [0.23, 2.64, 22.96], [3.03, 2.68, 23.0], [5.3, 0.01, 23.08], [1.56, 5.55, 23.2], [4.36, 5.03, 23.49], [0.02, 6.17, 23.78], [0.03, 1.36, 24.1], [2.85, 5.23, 24.34], [2.84, 2.3, 24.68], [1.54, 1.18, 24.95], [4.38, 1.7, 25.22], [2.59, 3.86, 25.4], [0.25, 6.5, 25.48], [3.08, 6.54, 25.47], [1.66, 7.41, 25.9], [4.49, 6.52, 26.52], [4.7, 1.65, 26.91], [2.92, 3.98, 27.08], [4.23, 5.09, 27.52], [3.45, 2.5, 27.74], [4.49, 0.04, 27.52], [2.78, 11.72, 7.88], [0.84, 13.99, 7.3], [1.52, 9.03, 7.48], [0.68, 7.75, 7.99], [1.84, 13.07, 8.18], [1.75, 10.31, 8.49], [4.16, 11.32, 9.15], [0.14, 10.54, 9.38], [3.02, 10.15, 9.69], [5.45, 7.74, 9.53], [1.54, 13.3, 9.85], [4.27, 12.81, 10.05], [5.6, 13.92, 10.31], [5.58, 9.18, 10.57], [2.8, 12.98, 10.97], [2.79, 9.98, 11.34], [1.44, 8.93, 11.55], [4.35, 9.4, 11.83], [2.49, 11.59, 11.94], [0.18, 14.29, 11.99], [2.99, 14.26, 12.09], [1.59, 15.2, 12.45], [4.45, 14.17, 13.04], [4.45, 9.37, 13.58], [2.81, 11.84, 13.61], [4.34, 12.64, 13.85], [3.02, 10.2, 14.14], [1.64, 15.49, 14.16], [4.45, 15.49, 14.16], [0.22, 10.2, 14.18], [1.53, 12.64, 14.46], [5.61, 11.84, 14.71], [1.64, 9.37, 14.73], [1.64, 14.17, 15.28], [4.45, 15.17, 15.86], [0.22, 14.24, 16.27], [3.02, 14.28, 16.29], [5.3, 11.62, 16.39], [1.53, 9.43, 16.47], [4.34, 8.9, 16.77], [5.61, 10.05, 17.04], [5.61, 12.97, 17.43], [2.81, 9.09, 17.59], [2.81, 13.92, 17.98], [1.53, 12.77, 18.25], [4.34, 13.3, 18.55], [2.49, 15.49, 18.63], [0.22, 10.41, 18.73], [3.02, 10.37, 18.75], [1.64, 11.3, 19.16], [4.45, 10.3, 19.74], [4.45, 13.24, 20.29], [2.81, 7.97, 20.31], [4.34, 8.77, 20.56], [3.02, 14.07, 20.84], [1.64, 11.62, 20.86], [4.45, 11.62, 20.86], [0.22, 14.07, 20.88], [1.53, 8.77, 21.17], [5.61, 7.97, 21.41], [1.64, 13.24, 21.44], [1.62, 10.3, 21.98], [4.44, 11.3, 22.56], [0.21, 10.37, 22.99], [3.0, 10.41, 23.0], [5.31, 7.74, 23.12], [1.5, 13.29, 23.15], [4.32, 12.78, 23.45], [5.6, 13.92, 23.72], [5.59, 9.1, 24.17], [2.79, 12.99, 24.25], [2.76, 10.07, 24.69], [1.5, 8.91, 25.01], [4.29, 9.49, 25.27], [2.48, 11.66, 25.32], [0.19, 14.32, 25.39], [2.99, 14.32, 25.32], [1.61, 15.18, 25.84], [4.35, 14.3, 26.34], [4.38, 9.48, 27.01], [2.88, 11.9, 26.96], [4.32, 12.85, 27.24], [3.06, 10.35, 27.67], [4.5, 7.85, 27.61], [1.38, 10.31, 50.3], [2.53, 12.89, 50.3], [0.93, 8.54, 49.34], [2.98, 11.12, 49.33], [1.31, 11.7, 47.88], [2.59, 9.12, 47.87], [3.76, 8.85, 46.79], [0.14, 11.44, 46.8], [4.55, 12.58, 47.04], [4.96, 10.0, 47.03], [3.21, 8.92, 45.28], [0.7, 11.52, 45.28], [3.22, 11.25, 44.27], [0.75, 8.66, 44.28], [2.03, 12.64, 42.97], [1.92, 10.06, 42.98], [4.72, 10.06, 43.0], [4.83, 12.64, 43.0], [3.56, 8.66, 41.69], [0.42, 11.25, 41.71], [3.8, 11.58, 40.6], [0.15, 8.99, 40.6], [0.96, 8.88, 39.22], [2.98, 11.46, 39.21], [1.81, 12.63, 39.22], [2.14, 10.04, 39.22], [0.15, 8.99, 37.83], [3.79, 11.58, 37.83], [0.41, 11.25, 36.72], [3.55, 8.66, 36.73], [4.84, 12.64, 35.43], [4.72, 10.06, 35.43], [1.92, 10.06, 35.45], [2.03, 12.64, 35.46], [0.75, 8.66, 34.14], [3.22, 11.25, 34.16], [1.09, 11.51, 32.99], [3.0, 8.9, 33.18], [3.73, 8.82, 31.75], [0.13, 11.39, 31.73], [4.64, 12.6, 31.84], [4.92, 9.97, 31.79], [2.84, 9.09, 30.44], [0.77, 11.45, 30.24], [2.88, 11.27, 29.69], [0.54, 8.58, 28.93], [1.78, 12.52, 28.01], [0.13, 10.13, 27.6], [1.38, 15.47, 50.3], [2.53, 2.56, 50.3], [0.93, 13.7, 49.34], [2.98, 0.79, 49.33], [1.31, 1.37, 47.88], [2.59, 14.28, 47.87], [3.76, 14.02, 46.79], [0.14, 1.11, 46.8], [4.55, 2.25, 47.04], [4.96, 15.16, 47.03], [3.21, 14.09, 45.28], [0.7, 1.19, 45.28], [3.22, 0.93, 44.27], [0.75, 13.83, 44.28], [2.03, 2.31, 42.97], [1.92, 15.22, 42.98], [4.72, 15.22, 43.0], [4.83, 2.31, 43.0], [3.56, 13.82, 41.69], [0.42, 0.93, 41.71], [3.8, 1.26, 40.6], [0.15, 14.16, 40.6], [0.96, 14.05, 39.22], [2.98, 1.13, 39.21], [1.81, 2.31, 39.22], [2.14, 15.2, 39.22], [0.15, 14.16, 37.83], [3.79, 1.26, 37.83], [0.41, 0.93, 36.72], [3.55, 13.83, 36.73], [4.84, 2.31, 35.43], [4.72, 15.22, 35.43], [1.92, 15.22, 35.45], [2.03, 2.31, 35.46], [0.75, 13.82, 34.14], [3.22, 0.93, 34.16], [0.96, 1.36, 32.89], [2.92, 14.18, 33.02], [3.8, 14.02, 31.67], [0.06, 1.19, 31.56], [4.4, 2.27, 31.62], [4.95, 15.2, 31.68], [3.08, 13.96, 30.24], [0.71, 1.35, 30.1], [2.74, 0.75, 29.02], [0.11, 13.66, 28.73], [0.46, 2.41, 27.32], [1.59, 15.25, 27.49], [1.38, 5.14, 50.3], [2.53, 7.72, 50.3], [0.93, 3.37, 49.34], [2.98, 5.95, 49.33], [1.31, 6.53, 47.88], [2.59, 3.95, 47.87], [3.76, 3.69, 46.79], [0.14, 6.27, 46.8], [4.55, 7.41, 47.04], [4.96, 4.83, 47.03], [3.21, 3.76, 45.28], [0.7, 6.36, 45.28], [3.22, 6.09, 44.27], [0.75, 3.5, 44.28], [2.03, 7.47, 42.97], [1.92, 4.89, 42.98], [4.72, 4.89, 43.0], [4.83, 7.47, 43.0], [3.56, 3.5, 41.69], [0.42, 6.09, 41.71], [3.8, 6.42, 40.6], [0.15, 3.83, 40.6], [0.96, 3.72, 39.22], [2.98, 6.3, 39.21], [1.81, 7.47, 39.22], [2.14, 4.88, 39.22], [0.15, 3.83, 37.83], [3.79, 6.42, 37.83], [0.41, 6.09, 36.72], [3.55, 3.5, 36.73], [4.84, 7.47, 35.43], [4.72, 4.89, 35.43], [1.92, 4.89, 35.45], [2.03, 7.47, 35.46], [0.75, 3.5, 34.14], [3.22, 6.09, 34.16], [1.1, 6.58, 32.83], [2.9, 3.85, 33.09], [3.75, 3.77, 31.73], [0.12, 6.25, 31.62], [4.49, 7.37, 31.58], [5.02, 4.81, 31.95], [3.04, 4.18, 30.36], [0.68, 6.18, 30.1], [2.88, 6.13, 29.23], [5.59, 3.76, 28.85], [1.75, 7.52, 27.54], [1.73, 4.73, 27.96]], "largest_force_eV_per_A": 0.073}, "notes_on_the_results": {"warnings": ["Si₃N₄'s bare levels, and so the dipole, are those of its partly filled plane, and may be far from a real surface's. So may the line-up, where the crystals hardly bond.", "Bi₂SiO₅'s bare levels, and so the dipole, are those of its partly filled plane, and may be far from a real surface's. So may the line-up, where the crystals hardly bond.", "The joined cell has rearranged, moving an atom of O in Bi₂SiO₅ by 1.8 Å, and another search could end elsewhere.", "The crystals have begun to react or mix, and the values include that. These atoms have lost at least half of their shortest bonds to their own crystal, and are bonded to the other: 2 O of Bi₂SiO₅ (from Bi to Si).", "Alone, the slab of Si₃N₄ has rearranged, moving an atom of N by 1.2 Å. Its bare levels are that slab's, and the work is measured against it.", "Alone, the slab of Bi₂SiO₅ has rearranged, moving an atom of O by 2.8 Å. Its bare levels are that slab's, and the work is measured against it.", "The comparison with measurements had no search of the whole zone, and took every spin–orbit shift from r²SCAN, so it doesn't test how the edges of Bi₂SiO₅ are found here."]}, "run_times": ["structure search with the learned potential PET-MAD and D3 (312 atoms): 1,598 s on 16 vCPUs (AMD EPYC).", "r²SCAN+rVV10 potentials and edges of a bulk crystal in our DFT code, 2 runs (16 to 28 atoms): 6 to 8 s each on 16 vCPUs (AMD EPYC).", "HSE06 band edges of a bulk crystal in our DFT code, 2 runs (16 to 28 atoms): 12 to 21 s each on 16 vCPUs (AMD EPYC).", "r²SCAN+rVV10 relaxation of a slab in our DFT code, 5 runs (144 to 312 atoms): 127 to 1,615 s each on 16 vCPUs (AMD EPYC).", "r²SCAN+rVV10 single point of a slab in our DFT code, 5 runs (144 to 312 atoms): 49 to 365 s each on 16 vCPUs (AMD EPYC).", "HSE06 band edges of Si₃N₄, at listed points and over the zone, in our DFT code (28 atoms): 23 s on 16 vCPUs (AMD EPYC).", "HSE06 band edges of Bi₂SiO₅, at listed points and over the zone, in our DFT code (16 atoms): 19 s on 16 vCPUs (AMD EPYC).", "HSE06 band edges of Bi₂SiO₅ over the zone, without and with spin–orbit coupling, each started from r²SCAN, in our DFT code (16 atoms): 125 s on 16 vCPUs (Intel Xeon)."]}